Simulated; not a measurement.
{"reaction": "TiH3Cl + AlH3 → TiH4 + AlH2Cl", "what": "Exchange of ligands in the gas: Cl on Ti changes places with H on the Al of AlH3.", "about": "One reaction of two uncharged molecules in the gas. The first is a precursor for atomic layer or chemical vapour deposition, a fragment of one or the product of its earlier exchanges, and the other a co-reactant, etchant, by-product or radical that it may meet. Such reactions run where doses overlap, and are only analogues of those on a surface. The reaction was listed by rule, so the same pair may react faster in another way, and its molecules may never have been made. Each is taken as a monomer, though some, such as BH3 and many of Al's, dimerise. Formulas show which atoms are joined, and no multiple bonds.", "method": {"program": "PySCF 2.15.1, in Gaussian basis sets with density fitting. Elements beyond Kr have scalar-relativistic core potentials, and lighter ones no relativity.", "search": "The learned potential OrbMol-v2 searched each molecule's shapes, conformers and spins. It sought the path from random guesses with the bonds half made, and by drawing the free molecules together, and followed each saddle down on both sides. Isomers of one complex are taken to interconvert freely.", "structures": "The lowest few forms of each molecule and the lowest path's saddles were relaxed in ωB97X-D3(BJ), in def2-TZVP with def2-SVP on C and H. So were that path's intermediates, and the reactants' complex and the deepest one where the potential binds them by over 34 kJ/mol, in one whole spin. That functional also gave the harmonic vibrations (by finite differences), the dipoles, the Mayer bond orders and the Hirshfeld charges, whose free atoms are spherical, spin-restricted Hartree–Fock ones.", "energies": "Single points on those structures in def2-TZVPD, with no counterpoise correction. ωB97M-V is the main method, and each molecule has the spin that is lowest in it. Open shells are unrestricted, and so is a singlet saddle, pair's complex or molecule with a partly filled d shell, where ωB97X-D3(BJ) finds that lower. Those states were tested for stability only in that functional, from which the others start. The d⁰ molecules of Cr, Ru and Os were tested too, unless a doubt says otherwise, but are taken as open shells only where all four functionals prefer that by 8 kJ/mol or more, since exact exchange favours it. Other singlet molecules are restricted and untested. r²SCAN has no exact exchange, and usually puts barriers too low. Spin–orbit coupling is left out, but for the levels of free O, OH and halogen atoms, which are from separate first-order PBE0 runs in our DFT code.", "CCSD(T)": "On restricted Hartree–Fock orbitals with a frozen core, in def2-TZVPP, plus MP2's change on going to def2-QZVPP. It isn't extrapolated to a complete basis. Transition metals' outer s and p shells, and the d shells of Ga to Br and In to I, are correlated in these valence bases with no counterpoise correction, which overbinds their saddles and complexes (by up to 26 kJ/mol, or 39%, in a few tests in MP2).", "thermal_terms": "Ideal gases at 1 bar, of rigid rotors with unscaled harmonic vibrations, each in one conformer. The entropy of modes under about 100 cm⁻¹ is damped by Grimme's formula. All the methods share these terms.", "rates": "Transition-state theory from the free reactants over each saddle, with Eckart's tunnelling. That is in series with their meeting, as hard spheres 5 Å across, and with the products' parting, by detailed balance with such a meeting (or for a single product, with its falling apart at kT/h). They're forward rates, in the limit of high pressure, with any complex in a steady state. An error of 10 kJ/mol changes one eightfold at 300 °C. The shared entropies' error can be tenfold too, and isn't in the spread."}, "known_errors": ["Against measurements on small molecules, ωB97M-V missed three of our five marks. Its reaction enthalpies are off by 7 kJ/mol on average (8%) in 27 cases with no transition metal, which passed, and by 20 (24%) in 14 with one, which missed. Its 16 rates of abstraction are off threefold on average, which passed. Its 12 other rates are off twentyfold, and their changes between like cases by 106%, which missed. The worst are its only two of transition metals: Ti(NMe2)4 with NH3 is ten million times too slow, for no known reason, and Fe(CO)4 with H2, which changes spin, 20,000 times too fast. Its 20 activation energies are off by 7 kJ/mol (42%), which missed. In that order CCSD(T), which lacks that Ti case, is off by 6%, 16%, elevenfold, eightfold and 21%. Four more cases have no calculated rate. Nearly all the rates are of silanes and germanes, and none is of Mo, W, Ru, Rh or Ir, nor of an exchange between centres, a silylation, an addition to an oxo or a transfer of O.", "In 47 random cases with a rate, most of them small, a separate search from other random starts gave one over ten times higher in 1 (2%), by 300,000 times, and over ten times lower in 2.", "DFT refines only the potential's lowest saddle for a stage, unless that fails. "], "molecules": {"TiH3Cl": {"spin": "singlet", "reacting_bonds": ["Ti–Cl 2.17 Å, order 1.12"], "dipole_D": 0.77, "symmetry_number": 3}, "AlH3": {"spin": "singlet", "reacting_bonds": ["Al–H 1.59 Å, order 0.95"], "charges_e": ["Al +0.49"], "dipole_D": 0.0, "symmetry_number": 6}, "TiH4": {"spin": "singlet", "reacting_bonds": ["Ti–H 1.69 Å, order 0.97"], "dipole_D": 0.0, "symmetry_number": 12}, "AlH2Cl": {"spin": "singlet", "reacting_bonds": ["Al–Cl 2.10 Å, order 1.18"], "charges_e": ["Al +0.52"], "dipole_D": 1.3, "symmetry_number": 2}}, "reaction_enthalpy_at_298_K_kJ_mol": {"ωB97M-V": 46.5, "PW6B95-D3(BJ)": 52.8, "PBE0-D3(BJ)": 53.3, "r²SCAN-D4": 57.0, "CCSD(T)": 58.5, "range": "12.0 kJ/mol, 22% of their mean size", "signs": "agree"}, "of_which_zero_point_kJ_mol": -0.9, "reaction_entropy_at_298_K_J_mol_K": -1.7, "ωB97M-V_reaction_free_energy_at_1_bar_kJ_mol": {"100 °C": 47.1, "200 °C": 47.2, "300 °C": 47.4, "400 °C": 47.5}, "paths": [{"whole_spin": "singlet", "tries": 64, "path": "The lowest found. A lower one may exist.", "stages": [{"no_barrier": "On the potential the free reactants can fall together into the products' complex with no barrier. ωB97X-D3(BJ) single points at 24 places on that approach, from +0 to -139 kJ/mol over those molecules in their lowest spins, show none over 4 kJ/mol, though one between two of them wouldn't show, and that functional and basis tend to bind more than ωB97M-V does."}], "lowest_complexes_found": [{"what": "the reactants' complex", "enthalpy_over_the_free_reactants_at_298_K_kJ_mol": {"ωB97M-V": -173.2, "PW6B95-D3(BJ)": -190.7, "PBE0-D3(BJ)": -191.7, "r²SCAN-D4": -190.3, "range": "18.5 kJ/mol, 10% of their mean size", "signs": "agree"}, "entropy_at_298_K_J_mol_K": -143.8, "parting": ["Ti–Cl 2.19 Å, order 1.10", "Al–H 1.69 Å, order 0.59"], "forming": ["Ti–H 1.90 Å, order 0.38", "Al–Cl 4.33 Å, order 0.00"], "other_bonds_between_the_two": ["Ti–Al 2.47 Å, order 0.61", "Ti–H 1.90 Å, order 0.38", "H–Al 1.65 Å, order 0.65"], "charge_on_the_first_reactants_atoms_e": -0.17}]}], "rates": {"no_saddle": "The methods enter only by the reaction's free energy, so their agreement says nothing of the rate's error.", "°C": [100, 200, 300, 400], "log10_rate_constant_cm3_per_molecule_and_s": {"ωB97M-V": [-16.0, -14.5, -13.6, -12.9], "PW6B95-D3(BJ)": [-16.9, -15.2, -14.2, -13.4], "PBE0-D3(BJ)": [-16.9, -15.3, -14.2, -13.5], "r²SCAN-D4": [-17.5, -15.7, -14.6, -13.8], "CCSD(T)": [-17.7, -15.9, -14.7, -13.9], "range": [1.7, 1.4, 1.1, 1.0]}, "ωB97M-V_log10_chance_per_collision": [-6.6, -5.3, -4.4, -3.7], "ωB97M-V_limited_at_300_°C_by": "the products' parting, so this is only a ceiling, and the need to line up can make the real rate far lower"}, "doubts": ["Some of these results are doubtful; see the notes after them."], "notes_on_the_results": {"doubts": ["At 100 °C and 1 bar a complex's free energy in ωB97M-V is 119 kJ/mol under both the free reactants' and the products'. So once collisions have cooled it the pair can be held there, and the products may come far more slowly than this rate, which counts only free reactants."]}, "run_times": ["search over shapes, conformers and spins, with the learned potential OrbMol-v2, 4 runs (4 to 5 atoms): 13 to 16 s each on 4 vCPUs (AMD EPYC, Intel Xeon).", "ωB97X-D3(BJ) relaxations and vibrations, and single points in four functionals, in PySCF, 4 runs (4 to 5 atoms): 15 to 47 s each on 4 vCPUs (AMD EPYC, Intel Xeon).", "search for a reaction's path, with the learned potential OrbMol-v2 (9 atoms): 143 s on 16 vCPUs (AMD EPYC).", "ωB97X-D3(BJ) single points along a path, in PySCF (9 atoms): 101 s on 8 vCPUs (AMD EPYC).", "ωB97X-D3(BJ) relaxation of a complex, its vibrations, and single points in four functionals, in PySCF (9 atoms): 141 s on 8 vCPUs (AMD EPYC).", "CCSD(T) in a triple-zeta basis, and MP2 in that and a quadruple-zeta one, in PySCF, 4 runs (4 to 5 atoms): 7 to 74 s each on 4 vCPUs (AMD EPYC)."]}